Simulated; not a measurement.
{"reaction": "Mo(OH)F5 + H2O → Mo(OH)2F4 + HF", "what": "Protolysis in the gas: the OH of H2O takes the place of F on Mo, and that leaves with its H.", "about": "One reaction of two uncharged molecules in the gas. The first is a precursor for atomic layer or chemical vapour deposition, a fragment of one or the product of its earlier exchanges, and the other a co-reactant, etchant, by-product or radical that it may meet. Such reactions run where doses overlap, and are only analogues of those on a surface. The reaction was listed by rule, so the same pair may react faster in another way, and its molecules may never have been made. Each is taken as a monomer, though some, such as BH3 and many of Al's, dimerise. Formulas show which atoms are joined, and no multiple bonds.", "method": {"program": "PySCF 2.15.1, in Gaussian basis sets with density fitting. Elements beyond Kr have scalar-relativistic core potentials, and lighter ones no relativity.", "search": "The learned potential OrbMol-v2 searched each molecule's shapes, conformers and spins. It sought the path from random guesses with the bonds half made, and by drawing the free molecules together, and followed each saddle down on both sides. Isomers of one complex are taken to interconvert freely.", "structures": "The lowest few forms of each molecule and the lowest path's saddles were relaxed in ωB97X-D3(BJ), in def2-TZVP with def2-SVP on C and H. So were that path's intermediates, and the reactants' complex and the deepest one where the potential binds them by over 34 kJ/mol, in one whole spin. That functional also gave the harmonic vibrations (by finite differences), the dipoles, the Mayer bond orders and the Hirshfeld charges, whose free atoms are spherical, spin-restricted Hartree–Fock ones.", "energies": "Single points on those structures in def2-TZVPD, with no counterpoise correction. ωB97M-V is the main method, and each molecule has the spin that is lowest in it. Open shells are unrestricted, and so is a singlet saddle, pair's complex or molecule with a partly filled d shell, where ωB97X-D3(BJ) finds that lower. Those states were tested for stability only in that functional, from which the others start. The d⁰ molecules of Cr, Ru and Os were tested too, unless a doubt says otherwise, but are taken as open shells only where all four functionals prefer that by 8 kJ/mol or more, since exact exchange favours it. Other singlet molecules are restricted and untested. r²SCAN has no exact exchange, and usually puts barriers too low. Spin–orbit coupling is left out, but for the levels of free O, OH and halogen atoms, which are from separate first-order PBE0 runs in our DFT code.", "CCSD(T)": "On restricted Hartree–Fock orbitals with a frozen core, in def2-TZVPP, plus MP2's change on going to def2-QZVPP. It isn't extrapolated to a complete basis. Transition metals' outer s and p shells, and the d shells of Ga to Br and In to I, are correlated in these valence bases with no counterpoise correction, which overbinds their saddles and complexes (by up to 26 kJ/mol, or 39%, in a few tests in MP2).", "thermal_terms": "Ideal gases at 1 bar, of rigid rotors with unscaled harmonic vibrations, each in one conformer. The entropy of modes under about 100 cm⁻¹ is damped by Grimme's formula. All the methods share these terms.", "rates": "Transition-state theory from the free reactants over each saddle, with Eckart's tunnelling. That is in series with their meeting, as hard spheres 5 Å across, and with the products' parting, by detailed balance with such a meeting (or for a single product, with its falling apart at kT/h). They're forward rates, in the limit of high pressure, with any complex in a steady state. An error of 10 kJ/mol changes one eightfold at 300 °C. The shared entropies' error can be tenfold too, and isn't in the spread."}, "known_errors": ["Against measurements on small molecules, ωB97M-V missed three of our five marks. Its reaction enthalpies are off by 7 kJ/mol on average (8%) in 27 cases with no transition metal, which passed, and by 20 (24%) in 14 with one, which missed. Its 16 rates of abstraction are off threefold on average, which passed. Its 12 other rates are off twentyfold, and their changes between like cases by 106%, which missed. The worst are its only two of transition metals: Ti(NMe2)4 with NH3 is ten million times too slow, for no known reason, and Fe(CO)4 with H2, which changes spin, 20,000 times too fast. Its 20 activation energies are off by 7 kJ/mol (42%), which missed. In that order CCSD(T), which lacks that Ti case, is off by 6%, 16%, elevenfold, eightfold and 21%. Four more cases have no calculated rate. Nearly all the rates are of silanes and germanes, and none is of Mo, W, Ru, Rh or Ir, nor of an exchange between centres, a silylation, an addition to an oxo or a transfer of O.", "In 47 random cases with a rate, most of them small, a separate search from other random starts gave one over ten times higher in 1 (2%), by 300,000 times, and over ten times lower in 2.", "DFT refines only the potential's lowest saddle for a stage, unless that fails. "], "molecules": {"Mo(OH)F5": {"spin": "singlet", "reacting_bonds": ["Mo–F 1.84 Å, order 0.92"], "charges_e": ["Mo +1.12"], "dipole_D": 3.26, "symmetry_number": 1}, "H2O": {"spin": "singlet", "reacting_bonds": ["H–O 0.96 Å, order 1.00"], "dipole_D": 2.05, "symmetry_number": 2}, "Mo(OH)2F4": {"spin": "singlet", "reacting_bonds": ["Mo–O 1.83 Å, order 1.19"], "charges_e": ["Mo +1.09"], "dipole_D": 2.23, "symmetry_number": 2}, "HF": {"spin": "singlet", "reacting_bonds": ["H–F 0.93 Å, order 0.97"], "dipole_D": 1.9, "symmetry_number": 1}}, "reaction_enthalpy_at_298_K_kJ_mol": {"ωB97M-V": 10.1, "PW6B95-D3(BJ)": 7.1, "PBE0-D3(BJ)": 7.6, "r²SCAN-D4": 14.4, "CCSD(T)": 1.9, "range": "12.5 kJ/mol, 152% of their mean size", "signs": "too near zero to tell"}, "of_which_zero_point_kJ_mol": -0.6, "reaction_entropy_at_298_K_J_mol_K": -18.8, "ωB97M-V_reaction_free_energy_at_1_bar_kJ_mol": {"100 °C": 17.1, "200 °C": 18.6, "300 °C": 20.0, "400 °C": 21.3}, "paths": [{"whole_spin": "singlet", "tries": 264, "path": "The lowest found. A lower one may exist.", "stages": [{"saddle_between": "the reactants' complex and the products' complex, by descents in DFT", "imaginary_mode_cm-1": "461i", "enthalpy_over_the_free_reactants_at_298_K_kJ_mol": {"ωB97M-V": 46.8, "PW6B95-D3(BJ)": 48.9, "PBE0-D3(BJ)": 47.3, "r²SCAN-D4": 36.7, "CCSD(T)": 43.6, "range": "12.2 kJ/mol, 27% of their mean size", "signs": "agree"}, "of_which_zero_point_kJ_mol": 6.9, "entropy_at_298_K_J_mol_K": -172.6, "parting": ["Mo–F 2.23 Å, order 0.45", "H–O 1.26 Å, order 0.38"], "forming": ["Mo–O 2.05 Å, order 0.79", "H–F 1.09 Å, order 0.56"], "charge_on_the_first_reactants_atoms_e": -0.05, "structure_Å": "Mo 0.00 0.00 0.00; F 1.40 -0.03 1.28; F -0.10 -0.38 -2.20; F -0.46 -1.75 0.07; F 0.64 1.60 -0.61; F -1.67 0.48 -0.56; O -0.80 0.50 1.59; H -0.19 0.48 2.34; O 1.64 -0.79 -0.94; H 2.46 -0.32 -0.75; H 0.94 -0.63 -1.97"}], "lowest_complexes_found": [{"what": "the products' complex", "enthalpy_over_the_free_reactants_at_298_K_kJ_mol": {"ωB97M-V": -27.6, "PW6B95-D3(BJ)": -26.9, "PBE0-D3(BJ)": -33.0, "r²SCAN-D4": -29.9, "range": "6.1 kJ/mol, 21% of their mean size", "signs": "agree"}, "entropy_at_298_K_J_mol_K": -158.5, "parting": ["Mo–F 3.61 Å, order 0.02", "H–O 1.56 Å, order 0.13"], "forming": ["Mo–O 1.95 Å, order 0.89", "H–F 0.97 Å, order 0.84"], "charge_on_the_first_reactants_atoms_e": -0.04}]}], "rates": {"°C": [100, 200, 300, 400], "log10_rate_constant_cm3_per_molecule_and_s": {"ωB97M-V": [-21.9, -20.4, -19.4, -18.6], "PW6B95-D3(BJ)": [-22.2, -20.6, -19.5, -18.8], "PBE0-D3(BJ)": [-22.0, -20.4, -19.4, -18.6], "r²SCAN-D4": [-20.5, -19.3, -18.4, -17.8], "CCSD(T)": [-21.5, -20.0, -19.1, -18.4], "range": [1.7, 1.3, 1.1, 1.0]}, "ωB97M-V_log10_chance_per_collision": [-12.7, -11.2, -10.2, -9.5], "ωB97M-V_limited_at_300_°C_by": "a saddle", "ωB97M-V_tunnelling_factor_at_the_highest_saddle": [1.2, 1.1, 1.1, 1.0]}, "run_times": ["search over shapes, conformers and spins, with the learned potential OrbMol-v2, 4 runs (2 to 9 atoms): 12 to 37 s each on 4 vCPUs (AMD EPYC, Intel Xeon).", "ωB97X-D3(BJ) relaxations and vibrations, and single points in four functionals, in PySCF, 2 runs (8 to 9 atoms): 414 to 1,225 s each on 8 vCPUs (AMD EPYC).", "ωB97X-D3(BJ) relaxations and vibrations, and single points in four functionals, in PySCF, 2 runs (2 to 3 atoms): 10 to 18 s each on 4 vCPUs (AMD EPYC).", "search for a reaction's path, with the learned potential OrbMol-v2, 2 runs (11 atoms): 137 to 376 s each on 16 vCPUs (AMD EPYC, Intel Xeon).", "ωB97X-D3(BJ) saddle search and vibrations, and single points in four functionals, in PySCF (11 atoms): 1,870 s on 8 vCPUs (AMD EPYC).", "ωB97X-D3(BJ) relaxation of a complex, its vibrations, and single points in four functionals, in PySCF (11 atoms): 1,725 s on 8 vCPUs (AMD EPYC).", "CCSD(T) in a triple-zeta basis, and MP2 in that and a quadruple-zeta one, in PySCF, 3 runs (8 to 11 atoms): 1,098 to 2,980 s each on 16 vCPUs (AMD EPYC, Intel Xeon).", "CCSD(T) in a triple-zeta basis, and MP2 in that and a quadruple-zeta one, in PySCF, 2 runs (2 to 3 atoms): 4 to 5 s each on 4 vCPUs (AMD EPYC)."]}